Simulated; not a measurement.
{"film": "amorphous In–Ga–Zn oxide (In:Ga:Zn = 3:2:1)", "defect": "an oxygen vacancy", "series": "Oxygen vacancies in amorphous In–Ga–Zn oxide (In:Ga:Zn = 3:2:1), from site to site", "method": "Plane-wave PAW DFT in our DFT code, at the one k-point (¼, ¼, ¼) and at the film's own fixed lattice. r²SCAN found the structures, with the middle of a smooth cutoff at 330 eV in the searches and then at 540 eV. HSE06, DD-PBE0 and HISS are single points at those structures, at 510 eV. DD-PBE0 has 1/ε∞ = 0.267 of exact exchange, by the film's calculated ε∞, and HISS is a double range-separated hybrid. An even number of electrons was relaxed without spin, and then tested for a lower magnetic state in r²SCAN, but in the hybrids only at saddles with a narrow gap. \"HSE06, relaxed\" is no single point, but has each structure converged again in HSE06. At each charge DFT relaxed starting structures about the site, and for a full shell that stayed there a learned potential proposed more. The lowest form at the site was taken, which needn't be the lowest in the cell. Where hops were searched, it then settled, step by step, into any lower minimum that it reaches with its electrons kept, either over less than 0.2 eV or, if that minimum is no hop away, by a way no higher than its lowest hop. Values are for the settled form unless they say otherwise. A vacancy lies at that O site of the perfect film which is left over when all O are matched to those by the least movement, so it can move while trapped electrons stay on some of the same metals. An ionised one often settles at another site, and its main level then includes that move. Annealing, which wasn't done, would let an ionised one find lower sites and the glass close up further about it, and so raise its levels. A hop moves an O or H by over 1.5 Å to another site, or changes what an H is bonded to. It keeps any trapped electrons at every minimum and saddle on its way, and in r²SCAN has a barrier back of at least 0.15 eV. Its barrier is r²SCAN's highest saddle over the start, with no zero-point energy or correction for images. Where it has several, those within 0.1 eV of that one were tested too, and some lower ones, as where its prefactor is large. Its rate adds the waiting time over any of them that lengthens the wait by a quarter or more in some method. An untested one may still be the slowest. A rate is along that one way, and counts no time in any minimum but the start. A hop's end may fall further. A single hop may be undone, so these aren't the activation energies of diffusion. Climbing-image nudged elastic bands (NEBs) ran towards the likeliest neighbouring minima. A saddle was sought at each hump, and any that converged was relaxed down both sides, until saddles, or NEBs with no hump, joined the two ends, or a few rounds had run. The lowest hops found are given, with each sort of end in turn. Rates are from harmonic transition-state theory with quantum modes and no thermal expansion, times Skodje and Truhlar's tunnelling factor for a parabolic barrier. A prefactor is one saddle's rate divided by exp(−barrier/kT), so it includes the zero-point energy, which the barrier leaves out. Every method's rate has r²SCAN's prefactor, in which any other mode within 15 cm⁻¹ of zero counts as 15. The modes are the whole cell's, at the lower cutoff. Structures and charges are r²SCAN's. In, Ga and Zn count as bonded to O within 2.65, 2.35 and 2.5 Å, and to H within 2.45, 2.2 and 2.25. A bond to O is broken or made if it passes that by 0.15 Å on both sides. Coordinates are in Å from the O, the vacant site, the H or the middle of two H.", "film's_making": "The film is modelled by 8 cubic, periodic and stoichiometric cells of 174 atoms, with no surface and no hydrogen of their own. A learned potential cooled each from a melt, at 10 K/ps from 1,900 to 700 K, at no pressure. r²SCAN relaxed the cells to zero pressure, though a cube keeps a shear stress of about 1 GPa, and aged them: it put a vacancy (neutral, and +2) or a proton at each O, or a hydride beside each metal atom, relaxed, undid that and relaxed again, and kept any form that was over 0.04 eV lower with no O–O or metal–metal bond. A wider search can still find lower ones. A sputtered or ALD film isn't made so, and its structure may differ.", "known_errors": "At 34 sites r²SCAN's search was repeated with twice the effort and another seed. Of their 50 lowest barriers, 37 stayed within 0.05 eV. The rest moved by a median of 24%, and three several-fold, mostly as the defect began in another form. At the full cutoff and with opposite finite differences, 12 hops' r²SCAN prefactors moved by 0.08 of a decade (root mean square; 20%), but the harmonic approximation itself wasn't tested. Converged again in cells eight times as large, in r²SCAN at the lower cutoff, 61 barriers moved by 0.10 eV (root mean square; 12% of their mean), and most where the defect rearranges the film widely. Nine more had saddles whose filled level lay over r²SCAN's conduction edge or within 0.3 eV of it, and at least four of those ionised. Even with their electrons kept at the defect, the nine fell by 25% on average (17% in HSE06 at those structures), and two by over 75%. At the same structures, 31 r²SCAN barriers differed in VASP by 0.05 eV (root mean square; 6%). Against the RPA at the same structures, 36 barriers of defects with H were on average 12% lower in r²SCAN, and 7 to 8% in HSE06 and DD-PBE0, while HISS's scattered by 12%. For 24 of bare vacancies, the root mean square difference was 5% in HSE06 and DD-PBE0, 10% in r²SCAN and 14% in HISS. ", "lab_check": "We found no measured barrier or rate that is known to be this defect's, so these values are unchecked. Models of films' anneals and transistors' drift that were built on like calculations have missed their tests against measurements.", "cell": {"atoms": "In36 Ga24 Zn12 O102", "side_Å": 13.09, "film's_density_g/cm³": 6.15}, "site": "cell 6, site 118 (GaZn3), an O that was chosen at random, apart from its cell's others", "charges": [{"charge": "+2", "start": {"vacant_O_site_in_the_perfect_film": {"its_metals_(and_how_many_O_each_has)": "Ga at 1.85 Å (4 O), Zn at 1.98 Å (5 O), Zn at 2.09 Å (4 O), Zn at 2.17 Å (5 O)", "Bader_charge_e": -1.31, "electron's_potential_energy_over_the_mean_at_O_eV": 0.36}}, "search": "11 relaxations at neighbouring places, 27 NEBs and 29 saddles", "hops": [{"hop": "the vacancy moves", "saddles_on_the_way": 1, "film's_change": {"furthest_move": "O by 2.17 Å", "move_over_0.5_Å": "4 O, 1 Ga and 1 Zn", "bonds_broken": "2 In–O and 1 Ga–O", "bonds_made": "2 In–O, 3 Ga–O and 1 Zn–O"}, "saddle": {"its_unstable_mode_moves_most": "Ga", "moving_O's_metals": "Ga at 1.82 Å (4 O), Ga at 1.93 Å (5 O), In at 2.51 Å (6 O)", "atoms_within_3.5_Å_of_the_moving_O_xyz": "O 0.00 0.00 0.00; Ga 0.85 0.76 -1.41; Ga -0.55 1.00 1.56; In 1.53 -1.41 1.40; Ga -2.47 -0.50 -0.34; O 0.82 0.19 2.49; O -2.32 0.66 1.04; O 1.01 -2.74 -0.07; O 0.09 0.24 -2.98; O 0.60 2.62 -1.77; O 2.60 0.34 -1.97; O -0.10 2.79 1.73; O -2.41 -2.21 -0.96", "imaginary_wavenumber_cm⁻¹": 107}, "end": {"metals_about_the_emptied_site": "In2Zn"}, "end_over_the_start_eV": {"r²SCAN": -0.62, "HSE06": -0.66, "DD-PBE0": -0.66, "HISS": -0.66, "HSE06, relaxed": -0.67}, "barrier_eV": {"r²SCAN": 0.26, "HSE06": 0.33, "DD-PBE0": 0.34, "HISS": 0.44, "HSE06, relaxed": 0.29}, "barrier's_range_across_methods": {"eV": 0.18, "percent_of_their_mean": 55}, "zero-point_change_eV": -0.04, "rates": {"100 °C": {"prefactor_THz": 53.0, "log10_of_the_rate_per_second": {"r²SCAN": 10.3, "HSE06": 9.3, "DD-PBE0": 9.1, "HISS": 7.8, "HSE06, relaxed": 9.8}, "range_in_decades": 2.4}, "250 °C": {"prefactor_THz": 48.0, "log10_of_the_rate_per_second": {"r²SCAN": 11.2, "HSE06": 10.5, "DD-PBE0": 10.4, "HISS": 9.5, "HSE06, relaxed": 10.9}, "range_in_decades": 1.7}, "400 °C": {"prefactor_THz": 46.0, "log10_of_the_rate_per_second": {"r²SCAN": 11.7, "HSE06": 11.2, "DD-PBE0": 11.1, "HISS": 10.4, "HSE06, relaxed": 11.5}, "range_in_decades": 1.4}}}, {"hop": "the vacancy moves", "saddles_on_the_way": 3, "at_the_highest": "a rearrangement on the way", "film's_change": {"furthest_move": "O by 1.79 Å", "move_over_0.5_Å": "3 O, 2 Ga and 2 Zn", "bonds_broken": "1 In–O, 1 Ga–O and 1 Zn–O", "bonds_made": "1 In–O, 3 Ga–O and 3 Zn–O"}, "saddle": {"its_unstable_mode_moves_most": "O", "moving_O's_metals": "Ga at 1.81 Å (4 O), Zn at 1.87 Å (4 O)", "atoms_within_3.5_Å_of_the_moving_O_xyz": "O 0.00 0.00 0.00; Ga -1.72 0.35 0.46; Zn 1.38 -0.59 1.12; Zn -0.74 -1.64 -1.87; In 0.29 2.17 1.71; O -1.63 2.34 0.54; O -2.62 0.57 -1.12; O -2.41 -0.34 1.98; Ga 1.16 2.40 -1.70; O 2.91 -1.27 0.17; O 2.17 1.17 2.00; O 1.45 2.87 0.05; O -0.51 2.13 -2.47; O -2.21 -2.31 -0.95; O 1.13 -1.82 2.58", "imaginary_wavenumber_cm⁻¹": 142}, "end": {"metals_about_the_emptied_site": "InGaZn"}, "end_over_the_start_eV": {"r²SCAN": 0.22, "HSE06": 0.4, "DD-PBE0": 0.44, "HISS": 0.75, "HSE06, relaxed": 0.39}, "barrier_eV": {"r²SCAN": 0.55, "HSE06": 0.71, "DD-PBE0": 0.75, "HISS": 0.95, "HSE06, relaxed": 0.72}, "barrier's_range_across_methods": {"eV": 0.4, "percent_of_their_mean": 54}, "zero-point_change_eV": -0.1, "other_saddles_that_slow_it": [{"over_r²SCAN's_highest_eV": {"r²SCAN": -0.08, "HSE06": -0.13, "DD-PBE0": -0.13, "HISS": -0.15}, "imaginary_wavenumber_cm⁻¹": 73, "zero-point_change_eV": -0.1, "prefactor_THz": {"100 °C": 480.0, "250 °C": 320.0, "400 °C": 270.0}}], "rates": {"100 °C": {"prefactor_THz": 440.0, "log10_of_the_rate_per_second": {"r²SCAN": 7.2, "HSE06": 5.0, "DD-PBE0": 4.6, "HISS": 1.8, "HSE06, relaxed": 4.9}, "range_in_decades": 5.4}, "250 °C": {"prefactor_THz": 300.0, "log10_of_the_rate_per_second": {"r²SCAN": 9.1, "HSE06": 7.6, "DD-PBE0": 7.3, "HISS": 5.3, "HSE06, relaxed": 7.5}, "range_in_decades": 3.8}, "400 °C": {"prefactor_THz": 250.0, "log10_of_the_rate_per_second": {"r²SCAN": 10.2, "HSE06": 9.0, "DD-PBE0": 8.8, "HISS": 7.2, "HSE06, relaxed": 8.9}, "range_in_decades": 2.9}}, "notes": ["Its rates count the other saddle given too, while the barrier and the prefactor beside them are those of r²SCAN's highest alone. A height over it is from single points at both saddles, as the search left them, with spin tested only at a narrow gap. Relaxed HSE06 takes HSE06's."]}, {"hop": "the vacancy moves", "saddles_on_the_way": 2, "film's_change": {"furthest_move": "O by 3.46 Å", "move_over_0.5_Å": "7 O, 1 Ga and 1 Zn", "bonds_broken": "4 In–O and 1 Ga–O", "bonds_made": "2 In–O, 1 Ga–O and 2 Zn–O"}, "saddle": {"its_unstable_mode_moves_most": "O", "moving_O's_metals": "Ga at 1.82 Å (4 O), Zn at 1.84 Å (4 O)", "atoms_within_3.5_Å_of_the_moving_O_xyz": "O 0.00 0.00 0.00; Ga 1.60 -0.83 0.24; Zn -1.73 -0.62 0.07; O 2.05 -0.36 -1.55; O -0.97 -2.36 -1.00; In 0.12 -1.31 -2.46; Zn 0.86 0.93 2.53; O 2.37 0.17 1.61; O -0.59 2.05 2.09; O -2.82 1.01 0.51; In 1.34 1.50 -2.39; O 1.82 -2.64 -0.04; O 1.66 2.69 -0.75", "imaginary_wavenumber_cm⁻¹": 139}, "end": {"metals_about_the_emptied_site": "In3Zn"}, "end_over_the_start_eV": {"r²SCAN": 0.39, "HSE06": 0.35, "DD-PBE0": 0.34, "HISS": 0.23, "HSE06, relaxed": 0.36}, "barrier_eV": {"r²SCAN": 1.27, "HSE06": 1.32, "DD-PBE0": 1.32, "HISS": 1.3, "HSE06, relaxed": 1.33}, "barrier's_range_across_methods": {"eV": 0.06, "percent_of_their_mean": 4}, "zero-point_change_eV": 0.01, "other_saddles_that_slow_it": [{"over_r²SCAN's_highest_eV": {"r²SCAN": 0.0, "HSE06": -0.02, "DD-PBE0": -0.02, "HISS": -0.01}, "imaginary_wavenumber_cm⁻¹": 142, "zero-point_change_eV": 0.0, "prefactor_THz": {"100 °C": 33.0, "250 °C": 37.0, "400 °C": 39.0}}], "rates": {"100 °C": {"prefactor_THz": 9.3, "log10_of_the_rate_per_second": {"r²SCAN": -4.3, "HSE06": -4.9, "DD-PBE0": -4.9, "HISS": -4.6, "HSE06, relaxed": -5.0}, "range_in_decades": 0.7}, "250 °C": {"prefactor_THz": 11.0, "log10_of_the_rate_per_second": {"r²SCAN": 0.7, "HSE06": 0.3, "DD-PBE0": 0.3, "HISS": 0.5, "HSE06, relaxed": 0.2}, "range_in_decades": 0.5}, "400 °C": {"prefactor_THz": 12.0, "log10_of_the_rate_per_second": {"r²SCAN": 3.4, "HSE06": 3.1, "DD-PBE0": 3.1, "HISS": 3.3, "HSE06, relaxed": 3.1}, "range_in_decades": 0.4}}, "notes": ["Its rates count the other saddle given too, while the barrier and the prefactor beside them are those of r²SCAN's highest alone. A height over it is from single points at both saddles, as the search left them, with spin tested only at a narrow gap. Relaxed HSE06 takes HSE06's."]}]}, {"charge": "0", "start": {"vacant_O_site_in_the_perfect_film": {"its_metals_(and_how_many_O_each_has)": "Ga at 1.85 Å (4 O), Zn at 1.98 Å (5 O), Zn at 2.09 Å (4 O), Zn at 2.17 Å (5 O)", "Bader_charge_e": -1.31, "electron's_potential_energy_over_the_mean_at_O_eV": 0.36}, "trapped_electrons": {"of_the_highest_filled_level": "Ga with 3 O has 22% (and gains 0.67 e), Zn with 3 O has 19% (and gains 0.43 e)", "closest_of_those_metals": "Ga–Zn at 2.51 Å, against 3.21 in the perfect film"}}, "search": "12 relaxations at neighbouring places, 13 NEBs and 17 saddles", "ionising": "It can give electrons to the conduction band. In r²SCAN the lowest such way found has its top 0.10 eV over the start. That is only an upper bound, and has no rate, since the band lies well over its true edge at this k-point.", "hops": "None with a converged saddle and its electrons trapped all the way was found within about 3.5 eV, which doesn't show that there is none."}], "note_on_the_runs": "A run of rough relaxations has up to four, with the time of all and the steps of the longest.", "run_times": ["rough r²SCAN relaxations of a search, in our DFT code, 6 runs (173 atoms): 214 to 510 s each on 8 vCPUs (AMD EPYC).", "rough r²SCAN bands, with their saddles and descents, in our DFT code, 40 runs (173 atoms): 88 to 1,778 s each on 8 vCPUs (AMD EPYC, Intel Xeon).", "r²SCAN saddle search and single point, in our DFT code, 4 runs (173 atoms): 187 to 393 s each on 8 vCPUs (AMD EPYC).", "single points in HSE06, DD-PBE0, HISS, with the search for lower states, in our DFT code, 6 runs (173 atoms): 655 to 1,875 s each on 16 vCPUs (AMD EPYC, Intel Xeon).", "HSE06 saddle search and single point, in our DFT code, 3 runs (173 atoms): 790 to 1,178 s each on 16 vCPUs (AMD EPYC).", "r²SCAN relaxation and single point, in our DFT code, 3 runs (173 atoms): 164 to 269 s each on 8 vCPUs (AMD EPYC).", "HSE06 relaxation and single point, in our DFT code, 3 runs (173 atoms): 449 to 568 s each on 16 vCPUs (AMD EPYC).", "the whole cell's rough r²SCAN force constants, by finite differences, in our DFT code, 4 runs (173 atoms): 172 to 195 s each on one H200.", "the whole cell's rough r²SCAN force constants, by finite differences, in our DFT code, 3 runs (173 atoms): 229 to 257 s each on one H100.", "single points in r²SCAN, HSE06, DD-PBE0, HISS, with the search for lower states, in our DFT code, 5 runs (173 atoms): 44 to 86 s each on one H100."]}